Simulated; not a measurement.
{"formula": "LiLuF4", "space_group": "I4_1/a", "property": "the elastic constants, and the bulk, shear and Young's moduli", "method": {"name": "small strains, starting from the crystal as relaxed in r²SCAN+D4", "program": "our DFT code", "run_in": "r²SCAN+D4", "as_run": ["Our DFT code strained the relaxed crystal, in r²SCAN+D4."], "in_general": "The cell is strained slightly along each independent direction, its atoms are relaxed, and the elastic constants are read from the stresses, in the ground state's own method and magnetic order. The moduli are Hill's means for a dense polycrystal at 0 K. They say how a perfect crystal gives at first, and nothing of when it yields or breaks. Our DFT code, VASP or ABINIT gives the forces and stresses, and our own scripts fit the constants to them. Outside our DFT code they also relax the atoms, and they correct VASP's stress for its cutoff."}, "notes": ["Our DFT code strained the relaxed crystal, in r²SCAN+D4."], "structure": {"origin_choice": 2, "cell": {"a": 5.098, "c": 10.497}, "sites": [["Li", "4a", 0, 0.25, 0.125], ["Lu", "4b", 0, 0.25, 0.625], ["F", "16f", 0.1664, 0.0324, 0.7941]], "relaxed_in": "r²SCAN+D4", "starting_structure": "a guess, made by putting other elements into another crystal's structure, and relaxing or resizing it with learned potentials"}, "values": {"bulk_modulus_in_GPa": 95, "shear_modulus_in_GPa": 36, "Young's_modulus_in_GPa": 95}, "notes_on_the_results": {"notes": ["Elastic constants in GPa (atoms relaxed under strains of about 1%, x along a and y in the plane of a and b): C₁₁ = 140, C₁₂ = 60.6, C₁₃ = 69.2, C₃₃ = 185, C₄₄ = 43.2, C₆₆ = 22.3, C₁₆ = 13.4.", "A polycrystal, by Hill's mean: bulk modulus 94.7 GPa, shear modulus 35.8 GPa, Young's modulus 95.5 GPa, Poisson's ratio 0.33.", "A scan of these strained cells with the program dftd4 found no sharp step in D4."]}, "run_times": {"this_calculation": ["Our DFT code, r²SCAN+D4 relaxation in a fixed cell for the elastic constants, 4 runs (12 atoms, 128 k-points, 4 steps): 10 to 21 s each on 16 vCPUs, summing to 58 s.", "Our DFT code, r²SCAN+D4 relaxation in a fixed cell for the elastic constants (12 atoms, 128 k-points, 1 step): 10 s on 4 vCPUs (AMD EPYC).", "dftd4, D4 dispersion coefficients under strain (12 atoms): 1 s on 4 vCPUs (Intel Xeon).", "Together these used 16 vCPU-minutes."]}}